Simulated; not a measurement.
{"formula": "Ac3Ga6O14", "space_group": "P321", "property": "plasma frequency and Fermi velocity", "method": {"name": "r²SCAN", "program": "The DFT code and BoltzTraP2 26.3.1", "known_error": "In our tests on 28 metals, its plasma frequencies missed the measured ones by 13% in the median and were mostly too high, most of all in the magnets Fe and FeSn, at 1.7 and 2.6 times the measured."}, "notes": ["BoltzTraP2 interpolated the bands from 202 irreducible k-points. The sums over the Fermi surface are at 300 K, without spin–orbit coupling. The plasma frequency is Drude's, unscreened. All electrons are taken to have one mean free path λ, which isn't calculated. Correlations that make electrons heavier are left out.", "These are the figures of the magnetic order that is given, and can change much with that order.", "The remaining notes are on the crystal's structure and ground state.", "Without a U, r²SCAN can turn an insulating oxide or halide with moments into a metal.", "r²SCAN can give a metal moments that are too large, or that the real one lacks, and can choose the wrong order."], "caution": "The crystal's structure or ground state is in some doubt; see the notes after the results.", "values": {"plasma_frequency_eV": 0.65, "rms_fermi_velocity_1e5_m_per_s": 0.64, "resistivity_times_mean_free_path_1e-16_ohm_m2": 81.3, "lowest_plasma_frequency_eV": 0.58, "highest_plasma_frequency_eV": 0.77, "resistivity_times_mean_free_path_along_best_axis_1e-16_ohm_m2": 61.9, "resistivity_times_mean_free_path_along_worst_axis_1e-16_ohm_m2": 96.6, "spin_polarisation_of_current_percent": -100}, "structure": {"cell": {"a": 8.398, "c": 5.168}, "sites": [["Ga", "1a", 0, 0, 0], ["Ga", "2d", "1/3", "2/3", 0.4726], ["Ga", "3f", 0.7608, 0, 0.5], ["Ac", "3e", 0.4227, 0, 0], ["O", "2d", "1/3", "2/3", 0.8217], ["O", "6g", 0.0849, 0.2166, 0.7651], ["O", "6g", 0.1544, 0.6992, 0.3149]], "relaxed_in": "r²SCAN", "starting_structure": "a guess, made by putting other elements into another crystal's structure, and relaxing or resizing it with learned potentials"}, "ground_state": {"method": "r²SCAN", "program": "dft", "energy_above_hull_meV_per_atom": 41, "magnetic_order": "ferromagnetic"}, "notes_on_the_results": {"notes": ["The plasma frequency is 0.58 eV in the ab plane and 0.77 along c, with a root mean square of 0.65.", "The resistivity times λ is 96.6 × 10⁻¹⁶ Ω m² in the ab plane and 61.9 along c, with a harmonic mean of 81.3.", "The mean plasma frequency is 0.01 eV for the majority spin and 0.65 eV for the minority spin, which add in squares. In these sums the two spins have 0.00 and 0.53 states per eV and atom. With one relaxation time, the current's spin polarisation is 100%, in favour of the minority spin.", "The remaining notes are on the crystal's structure and ground state.", "The ground state's Fermi level lies about 0.1 eV below a gap of about 3.8 eV, with 1 hole between them for every 23 atoms. A functional without exact exchange, or a high symmetry, can spread out a carrier that the real crystal traps."]}, "run_times": {"this_property": ["r²SCAN single point with band energies, 5 runs (23 atoms, 288 k-points, spin-polarised): from 2.6 min (bands at 31 k-points) to 11 min (bands at 320 k-points) on 16 vCPUs (Intel Xeon), summing to 33 min.", "BoltzTraP2, band interpolation and Boltzmann transport, 3 runs (23 atoms, 13 bands): from 4 s (31 irreducible k-points) to 5 s (202 irreducible k-points) on 4 vCPUs (AMD EPYC), summing to 14 s.", "Together these used 8.9 vCPU-hours."]}}